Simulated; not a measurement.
{"formula": "SrGeV2O8", "space_group": "C2/c", "property": "Raman spectrum", "method": {"name": "harmonic modes at Γ, from force constants, Born charges and Raman tensors by perturbation theory in r²SCAN, with Placzek's formula for a powder's areas at 532 nm and 300 K, off resonance", "program": "The DFT code, with our own scripts for the modes, their symmetries and their areas", "known_error": "In our tests on 40 insulators, half of 110 measured Raman lines were met within 1.4%, and nine in ten within 7%; the line of largest area was the one that is measured strongest in 8 of 10 crystals (whose spectra we took from memory), and no efficiency was set against a measured one."}, "notes": ["Strongest means of largest area. Widths aren't calculated, and a narrow line may stand taller.", "Only a few kinds of bond are examined in naming a mode's motion, so it may also stretch others.", "The remaining notes are on the crystal's structure and ground state.", "In our tests on thirteen oxides of pentavalent V, the gap in r²SCAN was from 13% narrower than the measured one to 30% wider, and more often wider."], "structure": {"cell": {"a": 16.304, "b": 5.492, "c": 8.427, "beta": 119.12}, "sites": [["Sr", "4e", 0, 0.669, 0.25], ["Ge", "4c", 0.25, 0.25, 0], ["V", "8f", 0.1469, 0.2305, 0.2655], ["O", "8f", 0.0405, 0.28, 0.0954], ["O", "8f", 0.1444, 0.0536, 0.8613], ["O", "8f", 0.1686, 0.4755, 0.414], ["O", "8f", 0.2274, 0.225, 0.1954]], "relaxed_in": "r²SCAN", "starting_structure": "a guess, made by putting other elements into another crystal's structure, and relaxing or resizing it with learned potentials"}, "values": {"lines_allowed_by_symmetry": 33, "strongest_line_cm-1": 944, "strongest_line_percent_of_area": 27, "strongest_line_efficiency_1e-9_per_cm_per_sr": 220, "total_efficiency_1e-9_per_cm_per_sr": 800, "lines": [{"frequency_cm-1": 74, "symmetry": "Ag", "area_percent_of_strongest": 3, "kinetic_energy_and_motion": "Sr 64%, O 26%"}, {"frequency_cm-1": 85, "symmetry": "Bg", "area_percent_of_strongest": 1, "kinetic_energy_and_motion": "O 57%, V 24%, Sr 19%; shifts VO₄ groups"}, {"frequency_cm-1": 104, "symmetry": "Bg", "area_percent_of_strongest": "<1", "kinetic_energy_and_motion": "Sr 82%"}, {"frequency_cm-1": 135, "symmetry": "Ag", "area_percent_of_strongest": 20, "kinetic_energy_and_motion": "O 60%, V 38%; shifts VO₄ groups"}, {"frequency_cm-1": 143, "symmetry": "Bg", "area_percent_of_strongest": 2, "kinetic_energy_and_motion": "O 79%, V 17%; turns VO₄ groups"}, {"frequency_cm-1": 154, "symmetry": "Bg", "area_percent_of_strongest": "<1", "kinetic_energy_and_motion": "Sr 90%"}, {"frequency_cm-1": 154, "symmetry": "Ag", "area_percent_of_strongest": "<1", "kinetic_energy_and_motion": "O 62%, Sr 29%"}, {"frequency_cm-1": 181, "symmetry": "Bg", "area_percent_of_strongest": 14, "kinetic_energy_and_motion": "O 57%, V 40%; shifts VO₄ groups"}, {"frequency_cm-1": 195, "symmetry": "Ag", "area_percent_of_strongest": 13, "kinetic_energy_and_motion": "O 64%, V 33%; shifts VO₄ groups"}, {"frequency_cm-1": 218, "symmetry": "Ag", "area_percent_of_strongest": 2, "kinetic_energy_and_motion": "O 68%, V 31%"}, {"frequency_cm-1": 223, "symmetry": "Bg", "area_percent_of_strongest": 5, "kinetic_energy_and_motion": "O 67%, V 33%"}, {"frequency_cm-1": 263, "symmetry": "Bg", "area_percent_of_strongest": 6, "kinetic_energy_and_motion": "O 88%; turns VO₄ groups"}, {"frequency_cm-1": 272, "symmetry": "Ag", "area_percent_of_strongest": 3, "kinetic_energy_and_motion": "O 97%; bends VO₄ groups"}, {"frequency_cm-1": 281, "symmetry": "Bg", "area_percent_of_strongest": 2, "kinetic_energy_and_motion": "O 86%"}, {"frequency_cm-1": 320, "symmetry": "Ag", "area_percent_of_strongest": 9, "kinetic_energy_and_motion": "O 86%; turns VO₄ groups"}, {"frequency_cm-1": 338, "symmetry": "Ag", "area_percent_of_strongest": 17, "kinetic_energy_and_motion": "O 69%, V 31%"}, {"frequency_cm-1": 369, "symmetry": "Bg", "area_percent_of_strongest": 2, "kinetic_energy_and_motion": "O 83%, V 17%; bends VO₄ groups"}, {"frequency_cm-1": 381, "symmetry": "Ag", "area_percent_of_strongest": 42, "kinetic_energy_and_motion": "O 84%, V 16%; bends VO₄ groups"}, {"frequency_cm-1": 409, "symmetry": "Ag", "area_percent_of_strongest": 30, "kinetic_energy_and_motion": "O 95%; bends VO₄ groups"}, {"frequency_cm-1": 418, "symmetry": "Bg", "area_percent_of_strongest": 1, "kinetic_energy_and_motion": "O 89%; bends VO₄ groups"}, {"frequency_cm-1": 426, "symmetry": "Bg", "area_percent_of_strongest": 20, "kinetic_energy_and_motion": "O 85%, V 15%; bends VO₄ groups"}, {"frequency_cm-1": 432, "symmetry": "Ag", "area_percent_of_strongest": 6, "kinetic_energy_and_motion": "O 86%; bends VO₄ groups"}, {"frequency_cm-1": 437, "symmetry": "Bg", "area_percent_of_strongest": 15, "kinetic_energy_and_motion": "O 95%; bends VO₄ groups"}, {"frequency_cm-1": 478, "symmetry": "Ag", "area_percent_of_strongest": 17, "kinetic_energy_and_motion": "O 99%; bends VO₄ groups"}, {"frequency_cm-1": 501, "symmetry": "Bg", "area_percent_of_strongest": 3, "kinetic_energy_and_motion": "O 82%, V 18%; bends VO₄ groups"}, {"frequency_cm-1": 692, "symmetry": "Bg", "area_percent_of_strongest": 2, "kinetic_energy_and_motion": "O 66%, V 34%; stretches V–O antisymmetrically"}, {"frequency_cm-1": 706, "symmetry": "Ag", "area_percent_of_strongest": "<1", "kinetic_energy_and_motion": "O 65%, V 35%; stretches V–O antisymmetrically"}, {"frequency_cm-1": 768, "symmetry": "Ag", "area_percent_of_strongest": 6, "kinetic_energy_and_motion": "O 72%, V 28%; stretches V–O antisymmetrically"}, {"frequency_cm-1": 855, "symmetry": "Bg", "area_percent_of_strongest": "<1", "kinetic_energy_and_motion": "O 92%; stretches V–O"}, {"frequency_cm-1": 935, "symmetry": "Bg", "area_percent_of_strongest": 2, "kinetic_energy_and_motion": "O 73%, V 27%; stretches V–O antisymmetrically"}, {"frequency_cm-1": 944, "symmetry": "Ag", "area_percent_of_strongest": 100, "kinetic_energy_and_motion": "O 95%; stretches V–O"}, {"frequency_cm-1": 972, "symmetry": "Ag", "area_percent_of_strongest": 26, "kinetic_energy_and_motion": "O 70%, V 30%; stretches V–O antisymmetrically"}, {"frequency_cm-1": 1004, "symmetry": "Bg", "area_percent_of_strongest": "<1", "kinetic_energy_and_motion": "O 82%, V 18%; stretches V–O antisymmetrically"}], "optical_modes_by_where_symmetry_allows_them": {"Raman": "16Ag + 17Bg", "infrared": "18Au + 18Bu"}, "mean_electronic_permittivity": 3.61}, "ground_state": {"method": "r²SCAN", "program": "dft", "energy_above_hull_meV_per_atom": 0, "magnetic_order": "none"}, "notes_on_the_results": {"notes": ["In the vibration at 944 cm⁻¹, with the largest move of an atom taken as 0.1 Å, the first-order changes of length include +0.03 to +0.11 Å for V–O (1.65 to 1.77 Å long, and changing most at 1.68), −0.09 to −0.04 Å for Ge–O (1.86 to 1.90 Å long, and changing most at 1.86) and −0.05 to 0.00 Å for Sr–O (2.57 to 2.75 Å long, and changing most at 2.67).", "For the three strongest lines, the sites with at least 15% of the kinetic energy are: O4 (46%) and O1 (27%) in the Ag line at 944 cm⁻¹; O3 (52%), O4 (17%) and V (16%) in the Ag line at 381 cm⁻¹; O4 (47%), O3 (19%) and O2 (18%) in the Ag line at 409 cm⁻¹. An element's sites are numbered in the structure's order.", "A separate calculation of its harmonic spectrum, by frozen waves, found no imaginary mode at its own wavevectors."]}, "run_times": {"this_property": ["r²SCAN DFPT Γ-point phonons, permittivity and Born charges with their ground state (24 atoms, 36 k-points, further k-points of its own for the field's response): 83 s on 16 vCPUs (Intel Xeon).", "r²SCAN DFPT Raman tensors and χ⁽²⁾ with their ground state (24 atoms, 18 k-points, 48-point k-mesh for the density and further k-points of its own for the field's response): 62 s on 16 vCPUs (AMD EPYC).", "Together these used 39 vCPU-minutes."]}}